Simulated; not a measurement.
{"property": "binding of a point defect to a dislocation", "host": "Ta", "host_structure": "bcc", "dislocation": "⟨100⟩ edge dislocation", "burgers_vector": "⟨100⟩, 3.28 Å long", "line": "⟨011⟩", "glide_plane": "{011}", "defect": "Au in place of Ta", "series": ["Substitutes for Ta, and its vacancy, at the ⟨100⟩ edge dislocation in Ta, by defect", "Au in place of Ta at the dislocations of Ta, by dislocation", "Substitutional Au at the ⟨100⟩ edge dislocation in bcc elements, by host"], "definition": "The defect's energy in the perfect crystal less that at its best place found at the core, each over the same cell without it, so that a positive value means attraction. The defect is defined by the atoms added and removed, and may take any shape.", "cell": "A periodic cell of 408 atoms, 9.3 Å long along the line, has two straight dislocations of opposite sign. Each lies 19 Å from the nearest other, and the cell was strained to cancel its mean normal stresses across the line, which leaves shear stresses of up to 0.1 GPa. One dislocation takes the defect.", "method": "Plane-wave PAW DFT in our DFT code, at 0 K, with no vibrations or spin–orbit coupling. Every run has a cutoff of 330 eV (the middle of its fade, and below the program's default for many elements), with our DFT code's larger frozen core for Ta, and Gaussian smearing of 0.25 eV. PBEsol relaxed the structures, at its own lattice. The values in r²SCAN and RPBE are single points on those, scaled to each one's own volume. Each supercell's energy follows our DFT code's search for lower electronic states, magnetic ones included. The reference is a perfect supercell of 252 atoms with the same length along the line. Forces are under 0.02 eV/Å, with the atoms over 11 Å across the line from the defect held, on a 1×1×2 k-mesh that is shifted by a quarter step. Half-shifted meshes of 2×2×7 and 3×3×7 in the two cells, run from the same moments with no new search, change PBEsol's binding by +0.02 eV, which is added to each method's value. They also decide between places within 0.08 eV.", "search": "At the core the learned potential PET-MAD made 47 relaxations, from unlike sites and from random leaps. DFT relaxed 4 structures: the lowest of those and some sites picked for their strain or bonding. The perfect crystal was searched likewise, with 1 in DFT.", "known_errors": "This kind of calculation narrowly missed its check against measurements. r²SCAN gave 9 of 13 bindings within a factor of 1.5 (median error 18%), while H in Al, N in Fe, O in Ta and Ag in Al were 36 to 70% too weak. Differences between like cases had 13 of 16 signs right, but a median error of 53%, where 50% was allowed. That covers only the hosts Al, Fe, Ni, Cu, Ag, Ta and W. In a test with embedded-atom potentials, this cell bound a vacancy 25% more strongly in W and 1% more strongly in Fe than a cell over twice as wide. In 5 DFT repeats, a line at least half as long again changed the binding by 0.015 eV (3%) on average. In 11 random cases, a search twice as wide and from another seed changed none by over 0.03 eV (3%). On nine bindings in Al, Cu, Mo and W, eight of them in smaller cells, r²SCAN in VASP differed by 0.012 eV (2%) on average, and by at most 0.035 eV (9%). On 27 in Al, Nb and Ta it differed by 0.029 eV (4%) on average, and most for Fe, whose moments differed too: by 0.12 eV (14%) in Ta, and by 0.23 eV in Nb, where our DFT code found no binding. In 58 tests of r²SCAN, PBEsol and RPBE on small cells, these settings gave forces within 0.5% of those at 600 eV with the default cores.", "binding_energy_eV": {"PBEsol": 0.61, "r²SCAN": 0.71, "RPBE": 0.64}, "agreement": "All find attraction. They span 0.10 eV, or 15% of their mean size.", "second_code": {"about": "r²SCAN single points on the same structures and k-points, in VASP at 520 eV with its own PAW files and from the same starting moments, without the finer meshes' correction.", "binding_eV": {"VASP": 0.71, "our DFT code": 0.69}}, "by_place": {"about": "PBEsol's binding at each unlike place that it relaxed, on the relaxations' mesh, plus the finer meshes' change of the best place's binding. So the other rows can be 0.1 eV off.", "columns": ["x from the core's middle (Å)", "y", "the clean site's volume (% over the crystal's)", "nearest atoms", "binding (eV)"], "rows": [[-1.2, -1.1, -3.0, "11 Ta at 2.70–3.19 Å", 0.61], [0.4, -1.2, -9.6, "11 Ta at 2.70–3.15 Å", 0.58], [-13.6, -0.2, 0.0, "14 Ta at 2.87–3.30 Å", -0.03, "between the dislocations"], [0.9, 1.7, 23.6, "8 Ta at 2.66–3.22 Å", -0.36]]}, "structures_in_PBEsol": {"about": "Of the main states. Atoms are given in Å from the guest, with z along the line, and at the core y normal to {011}. The crystal's nearest neighbours are 2.84 Å apart. A Löwdin charge depends on its basis, and suits only a comparison of the two places.", "clean_core": {"atoms_unlike_the_crystal's_by_common_neighbour_analysis_in_4.64_ang_of_line": {"other": 10}}, "at_the_core": {"ang_from_the_core's_middle": 1.6, "side": "the extra half-plane's (compressed)", "clean_site's_Voronoi_volume_percent_over_the_crystal's": -3.0, "nearest_atoms": "11 Ta at 2.70–3.19 Å", "ang_off_its_site": 0.23, "host_atoms_that_moved_over_0.3_bonds": 0, "Lowdin_charge_e": 0.74, "moment_added_to_the_cell_muB": 0.0, "atoms": ["Au 0.00 0.00 0.00", "Ta -1.65 -2.13 0.00", "Ta 1.45 0.05 2.30", "Ta 1.45 0.05 -2.30", "Ta -1.36 0.49 -2.34", "Ta -1.36 0.49 2.34", "Ta -0.57 2.69 0.01", "Ta 1.56 -2.28 0.00", "Ta 2.84 0.31 0.00", "Ta -2.86 0.54 0.00", "Ta -0.07 -2.19 -2.32", "Ta -0.07 -2.19 2.32", "Ta 1.92 2.66 2.55", "Ta 1.93 2.66 -2.55"]}, "in_the_perfect_crystal": {"nearest_atoms": "14 Ta at 2.88–3.29 Å", "ang_off_its_site": 0.0, "host_atoms_that_moved_over_0.3_bonds": 0, "Lowdin_charge_e": 0.71, "moment_added_to_the_cell_muB": 0.0, "atoms": ["Au 0.00 0.00 0.00", "Ta -1.66 0.00 -2.35", "Ta 1.66 0.00 -2.35", "Ta -1.66 0.00 2.35", "Ta 1.66 0.00 2.35", "Ta -1.66 -2.35 0.00", "Ta 1.66 2.35 0.00", "Ta -1.66 2.35 0.00", "Ta 1.66 -2.35 0.00", "Ta 0.00 -2.32 -2.32", "Ta 0.00 2.32 2.32", "Ta -3.29 0.00 0.00", "Ta 3.29 0.00 0.00", "Ta 0.00 2.32 -2.33", "Ta 0.00 -2.32 2.33"]}}, "run_times": ["PBEsol relaxation of the host alone in the dipole's cell, with a search for lower electronic states, in our DFT code (408 atoms): 94 s on one H100.", "a search of a defect's sites and shapes, with the learned potential PET-MAD, 2 runs (252 to 408 atoms): 61 to 218 s each on 16 vCPUs (AMD EPYC).", "PBEsol relaxation of the defect in the dipole's cell, with a search for lower electronic states, in our DFT code, 4 runs (408 atoms): 89 to 100 s each on one H100.", "PBEsol single point of the host alone in the dipole's cell, on a finer mesh, in our DFT code (408 atoms): 31 s on one H100.", "PBEsol single point of the defect in the dipole's cell, on a finer mesh, in our DFT code, 2 runs (408 atoms): 32 s each on one H100.", "r²SCAN single point of the defect in the dipole's cell, with a search for lower electronic states, in our DFT code (408 atoms): 133 s on one H100.", "r²SCAN single point of the host alone in the dipole's cell, with a search for lower electronic states, in our DFT code (408 atoms): 131 s on one H100.", "RPBE single point of the defect in the dipole's cell, with a search for lower electronic states, in our DFT code (408 atoms): 73 s on one H100.", "RPBE single point of the host alone in the dipole's cell, with a search for lower electronic states, in our DFT code (408 atoms): 87 s on one H100.", "PBEsol relaxation of the host alone in the perfect supercell, with a search for lower electronic states, in our DFT code (252 atoms): 33 s on one H100.", "PBEsol relaxation of the defect in the perfect supercell, with a search for lower electronic states, in our DFT code (252 atoms): 37 s on one H100.", "PBEsol single point of the host alone in the perfect supercell, on a finer mesh, in our DFT code (252 atoms): 27 s on one H100.", "PBEsol single point of the defect in the perfect supercell, on a finer mesh, in our DFT code (252 atoms): 24 s on one H100.", "r²SCAN single point of the defect in the perfect supercell, with a search for lower electronic states, in our DFT code (252 atoms): 56 s on one H100.", "r²SCAN single point of the host alone in the perfect supercell, with a search for lower electronic states, in our DFT code (252 atoms): 57 s on one H100.", "RPBE single point of the defect in the perfect supercell, with a search for lower electronic states, in our DFT code (252 atoms): 33 s on one H100.", "RPBE single point of the host alone in the perfect supercell, with a search for lower electronic states, in our DFT code (252 atoms): 38 s on one H100."]}